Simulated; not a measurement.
{"series": "added O (1/2 for each (1×1) cell), on bare (100) faces of the class: metallic nitride", "what_changes": "the material, and with it the slab's cell and thickness", "about": "These values are gathered from the members' own records, and the series may have further members that aren't given here. A pair of members is compared in the methods that have both. The methods disagree on it if two put it in opposite orders, each by more than any stated margin, and it's otherwise too close to tell if one is within that margin. Signs are counted likewise. A percentage is null where the mean size is within the margin. Agreement between methods doesn't show that they're right.", "quantities": [{"quantity": "the mean energy of 1/2 O₂(g) → O(surface), in eV", "methods_and_checks": [{"for": ["bare HfN(100), at 4.9 per nm²", "bare NbN(100), at 5.2 per nm²", "bare TiN(100), at 5.6 per nm²", "bare VN(100), at 6.0 per nm²", "bare ZrN(100), at 4.8 per nm²"], "about": "r²SCAN+rVV10, on the lowest structures that a search on learned potentials and DFT's relaxations found. A mean or a change counts from the starting surface. RPBE and rev-vdW-DF2 are single points on the r²SCAN+rVV10 structures and lattice, and of those only rev-vdW-DF2 has dispersion. The cell keeps the untreated lattice, so a modified layer can be strained. Energies have no zero-point, thermal or spin–orbit terms, and none is a barrier. These values haven't been checked against measurements."}, {"for": ["bare cubic TaN(100), at 5.2 per nm²"], "about": "r²SCAN+rVV10, on the lowest structures that a search on learned potentials and DFT's relaxations found. A mean or a change counts from the starting surface. RPBE and rev-vdW-DF2 are single points on the r²SCAN+rVV10 structures and lattice, and of those only rev-vdW-DF2 has dispersion. The cell keeps the untreated lattice, so a modified layer can be strained. Energies have no zero-point, thermal or spin–orbit terms, and none is a barrier. These values haven't been checked against measurements. "}], "members": [{"member": "bare HfN(100), at 4.9 per nm²", "note": "Back bonds broken in the cell: 12. Added atoms that lie beneath a neighbour: 0. Atoms other than H, N, O, S and halogens that lie over 1.2 Å from the starting places that they best match: 4 Hf (up to 1.9 Å).", "r²SCAN+rVV10": -4.93, "RPBE": -4.28, "rev-vdW-DF2": -4.47}, {"member": "bare NbN(100), at 5.2 per nm²", "note": "Back bonds broken in the cell: 4. Added atoms that lie beneath a neighbour: 0.", "r²SCAN+rVV10": -3.63, "RPBE": -3.24, "rev-vdW-DF2": -3.43}, {"member": "bare TiN(100), at 5.6 per nm²", "note": "Back bonds broken in the cell: 12. Added atoms that lie beneath a neighbour: 0. Atoms other than H, N, O, S and halogens that lie over 1.2 Å from the starting places that they best match: 4 Ti (up to 1.9 Å).", "r²SCAN+rVV10": -3.48, "RPBE": -2.93, "rev-vdW-DF2": -3.13}, {"member": "bare VN(100), at 6.0 per nm²", "note": "Back bonds broken in the cell: 4. Added atoms that lie beneath a neighbour: 0. Its own record lists a doubt.", "r²SCAN+rVV10": -3.02, "RPBE": -2.75, "rev-vdW-DF2": -2.91}, {"member": "bare ZrN(100), at 4.8 per nm²", "note": "Back bonds broken in the cell: 12. Added atoms that lie beneath a neighbour: 0. Atoms other than H, N, O, S and halogens that lie over 1.2 Å from the starting places that they best match: 4 Zr (up to 2.0 Å).", "r²SCAN+rVV10": -4.31, "RPBE": -3.74, "rev-vdW-DF2": -3.91}, {"member": "bare cubic TaN(100), at 5.2 per nm²", "note": "Back bonds broken in the cell: 16. Added atoms that lie beneath a neighbour: 0. Atoms other than H, N, O, S and halogens that lie over 1.2 Å from the starting places that they best match: 4 Ta (up to 1.9 Å). New bonds among the surface's own atoms: 2 Ta–N. Its own record lists a doubt.", "r²SCAN+rVV10": -4.38, "RPBE": -3.83, "rev-vdW-DF2": -3.97}], "agreement": {"margin": 0.03, "all methods": {"on_each_member's_sign": {"agree": 6, "disagree": 0}, "on_each_pair's_order": {"agree": 15, "disagree": 0}}, "RPBE against r²SCAN+rVV10": {"on_each_member's_sign": {"agree": 6, "disagree": 0}, "on_each_pair's_order": {"agree": 15, "disagree": 0}, "mean_difference": 0.497, "mean_absolute_difference_as_percent_of_the_mean_size": 12.5, "mean_absolute_difference_in_changes_between_members_as_percent_of_their_mean_size": 18.9}, "rev-vdW-DF2 against r²SCAN+rVV10": {"on_each_member's_sign": {"agree": 6, "disagree": 0}, "on_each_pair's_order": {"agree": 15, "disagree": 0}, "mean_difference": 0.322, "mean_absolute_difference_as_percent_of_the_mean_size": 8.1, "mean_absolute_difference_in_changes_between_members_as_percent_of_their_mean_size": 18.8}}}, {"quantity": "the change of the work function, in eV", "methods_and_checks": [{"for": ["bare HfN(100), at 4.9 per nm²", "bare NbN(100), at 5.2 per nm²", "bare TiN(100), at 5.6 per nm²", "bare VN(100), at 6.0 per nm²", "bare ZrN(100), at 4.8 per nm²"], "about": "r²SCAN+rVV10, on the lowest structures that a search on learned potentials and DFT's relaxations found. A mean or a change counts from the starting surface. RPBE and rev-vdW-DF2 are single points on the r²SCAN+rVV10 structures and lattice, and of those only rev-vdW-DF2 has dispersion. The cell keeps the untreated lattice, so a modified layer can be strained. Energies have no zero-point, thermal or spin–orbit terms, and none is a barrier. These values haven't been checked against measurements. A rebuilt layer's shift of levels depends on the structure that its search ended in, which all the methods share. In 76 such layers a second search moved it by a mean 22% (0.24 eV) in r²SCAN+rVV10, and by up to 2 eV, with a change of sign. It moved 78 plain overlayers' shifts by a mean 4%, and seven of those by 0.05 to 0.5 eV."}, {"for": ["bare cubic TaN(100), at 5.2 per nm²"], "about": "r²SCAN+rVV10, on the lowest structures that a search on learned potentials and DFT's relaxations found. A mean or a change counts from the starting surface. RPBE and rev-vdW-DF2 are single points on the r²SCAN+rVV10 structures and lattice, and of those only rev-vdW-DF2 has dispersion. The cell keeps the untreated lattice, so a modified layer can be strained. Energies have no zero-point, thermal or spin–orbit terms, and none is a barrier. These values haven't been checked against measurements. A rebuilt layer's shift of levels depends on the structure that its search ended in, which all the methods share. In 76 such layers a second search moved it by a mean 22% (0.24 eV) in r²SCAN+rVV10, and by up to 2 eV, with a change of sign. It moved 78 plain overlayers' shifts by a mean 4%, and seven of those by 0.05 to 0.5 eV."}], "members": [{"member": "bare HfN(100), at 4.9 per nm²", "r²SCAN+rVV10": 1.07, "RPBE": 1.15, "rev-vdW-DF2": 1.04}, {"member": "bare NbN(100), at 5.2 per nm²", "r²SCAN+rVV10": 2.92, "RPBE": 2.85, "rev-vdW-DF2": 2.69}, {"member": "bare TiN(100), at 5.6 per nm²", "r²SCAN+rVV10": 1.89, "RPBE": 1.86, "rev-vdW-DF2": 1.74}, {"member": "bare VN(100), at 6.0 per nm²", "note": "Its own record lists a doubt.", "r²SCAN+rVV10": 2.59, "RPBE": 2.35, "rev-vdW-DF2": 2.19}, {"member": "bare ZrN(100), at 4.8 per nm²", "r²SCAN+rVV10": 1.39, "RPBE": 1.42, "rev-vdW-DF2": 1.28}, {"member": "bare cubic TaN(100), at 5.2 per nm²", "note": "Its own record lists a doubt.", "RPBE": 1.31, "rev-vdW-DF2": 1.19}]}]}